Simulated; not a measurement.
{"series": "Thermal ALD on Al₃Ti(110) from TiBr4", "what_changes": "the co-reactant", "about": "These values are gathered from the members' own records, and the series may have further members that aren't given here. A pair of members is compared in the methods that have both. The methods disagree on it if two put it in opposite orders, each by more than any stated margin, and it's otherwise too close to tell if one is within that margin. Signs are counted likewise. A percentage is null where the mean size is within the margin. Agreement between methods doesn't show that they're right.", "quantities": [{"quantity": "the width of the film's window of self-limited growth up to 400 °C, in K (25 for each temperature in it)", "methods_and_checks": ["Our own mean-field simulations of thermal ALD on one face of the film, every 25 °C from 50 to 650 °C, with rate constants from plane-wave DFT: rev-vdW-DF2's structures and vibrations, and each functional's single points. Doses are 10 Pa of the precursor for 2 s and 100 Pa of each co-reactant for 10 s. optB88-vdW is close kin to rev-vdW-DF2, and RPBE has no dispersion, which can give a molecule a false barrier to landing. The model has only the film's own surface and buries free carbon only where a quantity says so, so it can miss the decomposition that ends a real window. It assumes that by-products never return, so that an uphill cycle can run, that a dose of Si or B limits itself, and that just one layer of a compound film can react in a cycle, and mixes freely. It also assumes that H and a co-reactant's own species don't crowd the precursor's, though in DFT's layers they do. Many windows rest on that, so a note gives rev-vdW-DF2's value with shared crowding where it differs. Each cycle has its own list of steps, whose choice can change a carbon-bearing precursor's growth hundreds of times, and decide whether there is any. A full layer can jam, since a step's products need their whole size in it, which can give a false lack of growth. Growth can be very sensitive to those sizes: making one residue 7% smaller cut one cycle's a hundredfold, and giving fragments that differ only in H their own sizes, in place of one, moved some onsets by over 200 K, in several functionals alike. Growth counts as the film's where it's near its composition, the precursor doesn't go on depositing with its residues, and no one foreign solid stays favoured, with over one atom a nm² of its foreign elements on the face, through all the doses (in unlimited growth, the precursor's) of the last cycle, or of most of the last ones where they swing. One usually is after some dose, so a real film may be impure. Growth doesn't count as self-limited where a longer dose of the precursor, or of a co-reactant with Al or Zn, was found to raise the deposit steeply, to several layers. All four functionals put every checked deposition from a halide, a carbonyl or RuO4 too far uphill, by about half of its enthalpy's mean size, so a lack of growth, or etching, may be false even where they agree. This model missed our pass mark against published processes (70% of each outcome right, and temperatures within 50 K, better than guessing their median and 75% in order). So did an earlier version, whose cases guided its changes. It ran at its own doses, on flat faces, and is fitted to no case, but wasn't built blind to any. Growth counted, self-limited or not, at any temperature that the paper tried, unless one foreign solid stayed favoured. The figures are rev-vdW-DF2's. Its new cases are too few for a pass. Of 6 processes that grew the metal, it grew it in 3, but all of those are just old cases with one more dose. In 6 that grew an oxide or a nitride, it grew no metal, but nothing else either. For 7 precursors, its temperatures of decomposition were a mean 219 K from the published ones (42% of the absolute temperature; +162 K with its sign), or 120 K (23%; +40 K) if their carbon can become graphite, against 85 K for guessing their median. Many of the published ones are only upper bounds, and one is disputed. On the old cases, which are no test of the changes, it grew the metal in 19 of the 24 that did (RPBE in 4, and rev-vdW-DF2 in 2 if every adsorbate crowds every other), and wrongly in 3 of the 11 that didn't. It was off by 78 K (16%; +58 K) in 18 lowest reported temperatures of growth, against 47 K for guessing, and by 267 K (50%; +255 K) in 8 of decomposition, or 126 K (24%; +37 K) with graphite, against 86 K. Temperatures outside 50 to 650 °C count as those ends, and without graphite 9 of the 15 precursors didn't decompose below 650 °C. Most of the processes that grew the metal burn the ligands of Ru, Rh or Ir, and none confirms the model's growth from a chloride, or of a silicide or an aluminide. The model also missed our pass mark on published processes for Co, Cu, Ni, Pt, W and four nitrides, with no silicide or aluminide among them. They were listed beforehand, but the model was then changed after runs on closely related cycles, and a few weren't calculated. In rev-vdW-DF2 it grew the metal in 13 of 15 that did (7 if every adsorbate crowds every other, and 4 in RPBE), though two of those were only a Cu precursor's own decomposition. The count stayed at 13 until more of nitrogen's steps were added, which made it 14, but that came after these results had been seen, so the gain is no test. It grew the metal in just 2 of 12 more that had been set aside as poorer tests. It grew a conducting nitride in 2 of 10 that did, and only from 450 °C. Of 28 that gave an oxide, another nitride or nothing, it wrongly grew the conductor in 11 (4 with that crowding), and nothing in 14. With O₂ or O₃ as the only co-reactant, all 12 processes of Co, Cu, Ni and W really gave oxides, but it gave the metal in 7. It was off by a mean 122 K (23% of the absolute temperature; +89 K with its sign) in 11 lowest reported temperatures of growth, most of all on the nitrides, against 79 K for guessing their median. In 11 temperatures of decomposition, many only bounds and none on Cu or Ni, it was off by 264 K (51%; +264 K), or 135 K (26%; +84 K) with graphite, against 66 K. Those figures count as 650 °C the 2 that didn't grow below that, and the 7 that didn't decompose (1 with graphite)."], "members": [{"member": "Al(C2H5)3", "note": "TiBr3 leaves as fast as its vapour pressure in the model allows at 175 °C in rev-vdW-DF2; 200 to 250 °C in r²SCAN+rVV10; 200 to 225 °C in optB88-vdW. That rate is an upper bound, and the pressure can be several powers of ten off, so any etching, onset or end of growth there is unsure. At 125 °C in RPBE the cycles don't settle, but swing, and their mean is given. Such swings need the model's uniform layer, and may not be real. In rev-vdW-DF2 at 325 to 400 °C a dose converts or removes nearly all of the main solid in the one layer within reach, so with a deeper reach it might go on. Near or below the simulated amounts of C*, DFT's layers rebuild the face or react, so their saturation is unsure, and a real face may go on reacting.", "rev-vdW-DF2": 0.0, "r²SCAN+rVV10": 0.0, "optB88-vdW": 0.0, "RPBE": 0.0}, {"member": "Al(CH3)2Cl and then H2", "note": "TiBr3 leaves as fast as its vapour pressure in the model allows at 175 to 200 °C in rev-vdW-DF2; 200 to 275 °C in r²SCAN+rVV10; 200 to 250 °C in optB88-vdW. That rate is an upper bound, and the pressure can be several powers of ten off, so any etching, onset or end of growth there is unsure. In rev-vdW-DF2 at 275 to 400 °C a dose converts or removes nearly all of the main solid in the one layer within reach, so with a deeper reach it might go on. Near or below the simulated amounts of C*, DFT's layers rebuild the face or react, so their saturation is unsure, and a real face may go on reacting.", "rev-vdW-DF2": 0.0, "r²SCAN+rVV10": 0.0, "optB88-vdW": 0.0, "RPBE": 0.0}, {"member": "Al(CH3)3", "note": "TiBr3 leaves as fast as its vapour pressure in the model allows at 175 to 200 °C in rev-vdW-DF2; 200 to 225 and 275 °C in r²SCAN+rVV10; 200 to 250 °C in optB88-vdW. That rate is an upper bound, and the pressure can be several powers of ten off, so any etching, onset or end of growth there is unsure. Up to 400 °C the film is etched as TiBr3 in only some functionals (300 °C in r²SCAN+rVV10; 350 to 400 °C in optB88-vdW; 175 to 400 °C in RPBE), so that may be their error. At 175 °C that gas's vapour pressure is about 1e-5 Pa in rev-vdW-DF2, 1e-6 Pa in r²SCAN+rVV10, 1e-6 Pa in optB88-vdW and 1e11 Pa in RPBE. In rev-vdW-DF2 at 250 and 325 to 350 °C a dose converts or removes nearly all of the main solid in the one layer within reach, so with a deeper reach it might go on. Near or below the simulated amounts of C*, DFT's layers rebuild the face or react, so their saturation is unsure, and a real face may go on reacting.", "rev-vdW-DF2": 0.0, "r²SCAN+rVV10": 0.0, "optB88-vdW": 0.0, "RPBE": 0.0}, {"member": "Al(CH3)3 and then H2", "note": "TiBr3 leaves as fast as its vapour pressure in the model allows at 175 to 200 °C in rev-vdW-DF2; 200 to 275 °C in r²SCAN+rVV10; 200 to 250 °C in optB88-vdW. That rate is an upper bound, and the pressure can be several powers of ten off, so any etching, onset or end of growth there is unsure. At 350 °C in optB88-vdW the cycles don't settle, but swing, and their mean is given. Such swings need the model's uniform layer, and may not be real. In rev-vdW-DF2 at 250 to 400 °C a dose converts or removes nearly all of the main solid in the one layer within reach, so with a deeper reach it might go on. Near or below the simulated amounts of C*, DFT's layers rebuild the face or react, so their saturation is unsure, and a real face may go on reacting.", "rev-vdW-DF2": 0.0, "r²SCAN+rVV10": 0.0, "optB88-vdW": 0.0, "RPBE": 0.0}, {"member": "Al(CH3CH(CH2)CH3)3", "note": "With shared crowding, 25 K. TiBr3 leaves as fast as its vapour pressure in the model allows at 175 to 200 °C in rev-vdW-DF2; 200 to 275 °C in r²SCAN+rVV10; 200 to 275 °C in optB88-vdW. That rate is an upper bound, and the pressure can be several powers of ten off, so any etching, onset or end of growth there is unsure. Up to 400 °C the film is etched as TiBr3 in only some functionals (175 to 400 °C in RPBE), so that may be their error. At 175 °C that gas's vapour pressure is about 1e-5 Pa in rev-vdW-DF2, 1e-6 Pa in r²SCAN+rVV10, 1e-6 Pa in optB88-vdW and 1e11 Pa in RPBE. Whether the film grows up to 400 °C in rev-vdW-DF2 is reversed if a metal atom can join or leave the film with one halogen, as at a kink. In rev-vdW-DF2 at 275 to 400 °C a dose converts or removes nearly all of the main solid in the one layer within reach, so with a deeper reach it might go on.", "rev-vdW-DF2": 0.0, "r²SCAN+rVV10": 0.0, "optB88-vdW": 0.0, "RPBE": 0.0}, {"member": "Al(N(CH3)2)3 and then H2", "note": "TiBr3 leaves as fast as its vapour pressure in the model allows at 200 to 250 °C in r²SCAN+rVV10; 200 to 250 °C in optB88-vdW. That rate is an upper bound, and the pressure can be several powers of ten off, so any etching, onset or end of growth there is unsure. In rev-vdW-DF2 at 375 to 400 °C a dose converts or removes nearly all of the main solid in the one layer within reach, so with a deeper reach it might go on. Near or below the simulated amounts of C* and N*, DFT's layers rebuild the face or react, so their saturation is unsure, and a real face may go on reacting.", "rev-vdW-DF2": 0.0, "r²SCAN+rVV10": 0.0, "optB88-vdW": 0.0, "RPBE": 0.0}, {"member": "AlCl3 and then H2", "note": "TiBr3 leaves as fast as its vapour pressure in the model allows at 175 °C in rev-vdW-DF2; 200 to 275 °C in r²SCAN+rVV10; 200 to 250 °C in optB88-vdW. That rate is an upper bound, and the pressure can be several powers of ten off, so any etching, onset or end of growth there is unsure. In rev-vdW-DF2 at 325 to 400 °C a dose converts or removes nearly all of the main solid in the one layer within reach, so with a deeper reach it might go on. Near or below the simulated amounts of Cl*, DFT's layers rebuild the face or react, so their saturation is unsure, and a real face may go on reacting.", "rev-vdW-DF2": 0.0, "r²SCAN+rVV10": 0.0, "optB88-vdW": 0.0, "RPBE": 0.0}, {"member": "AlH(CH3)2", "note": "TiBr3 leaves as fast as its vapour pressure in the model allows at 150 to 200 °C in rev-vdW-DF2; 200 to 275 °C in r²SCAN+rVV10; 200 to 275 °C in optB88-vdW. That rate is an upper bound, and the pressure can be several powers of ten off, so any etching, onset or end of growth there is unsure. In rev-vdW-DF2 at 275 to 350 °C a dose converts or removes nearly all of the main solid in the one layer within reach, so with a deeper reach it might go on. Near or below the simulated amounts of C*, DFT's layers rebuild the face or react, so their saturation is unsure, and a real face may go on reacting.", "rev-vdW-DF2": 0.0, "r²SCAN+rVV10": 0.0, "optB88-vdW": 0.0, "RPBE": 0.0}, {"member": "AlH3(N(CH3)3)", "note": "No calculated solid limits how fast AlH2Br, AlH3 and AlHBr2 can leave, so that volatility is assumed. TiBr3 leaves as fast as its vapour pressure in the model allows at 175 to 200 °C in rev-vdW-DF2; 200 to 275 °C in r²SCAN+rVV10; 200 to 275 °C in optB88-vdW. That rate is an upper bound, and the pressure can be several powers of ten off, so any etching, onset or end of growth there is unsure. In rev-vdW-DF2 at 275 to 375 °C a dose converts or removes nearly all of the main solid in the one layer within reach, so with a deeper reach it might go on. Near or below the simulated amounts of N*, DFT's layers rebuild the face or react, so their saturation is unsure, and a real face may go on reacting.", "rev-vdW-DF2": 0.0, "r²SCAN+rVV10": 0.0, "optB88-vdW": 0.0, "RPBE": 0.0}, {"member": "AlI3 and then H2", "note": "TiBr3 leaves as fast as its vapour pressure in the model allows at 175 °C in rev-vdW-DF2; 200 to 275 °C in r²SCAN+rVV10; 200 to 250 °C in optB88-vdW. That rate is an upper bound, and the pressure can be several powers of ten off, so any etching, onset or end of growth there is unsure. In rev-vdW-DF2 at 300 to 400 °C a dose converts or removes nearly all of the main solid in the one layer within reach, so with a deeper reach it might go on.", "rev-vdW-DF2": 0.0, "r²SCAN+rVV10": 0.0, "optB88-vdW": 0.0, "RPBE": 0.0}], "agreement": {"margin": 25.0, "all methods but RPBE": {"on_each_member's_sign": {"agree": 0, "disagree": 0, "too_close_to_tell": 10}, "on_each_pair's_order": {"agree": 0, "disagree": 0, "too_close_to_tell": 45}}, "all methods": {"on_each_member's_sign": {"agree": 0, "disagree": 0, "too_close_to_tell": 10}, "on_each_pair's_order": {"agree": 0, "disagree": 0, "too_close_to_tell": 45}}, "r²SCAN+rVV10 against rev-vdW-DF2": {"on_each_member's_sign": {"agree": 0, "disagree": 0, "too_close_to_tell": 10}, "on_each_pair's_order": {"agree": 0, "disagree": 0, "too_close_to_tell": 45}, "mean_difference": 0.0, "mean_absolute_difference_as_percent_of_the_mean_size": null, "mean_absolute_difference_in_changes_between_members_as_percent_of_their_mean_size": null}, "optB88-vdW against rev-vdW-DF2": {"on_each_member's_sign": {"agree": 0, "disagree": 0, "too_close_to_tell": 10}, "on_each_pair's_order": {"agree": 0, "disagree": 0, "too_close_to_tell": 45}, "mean_difference": 0.0, "mean_absolute_difference_as_percent_of_the_mean_size": null, "mean_absolute_difference_in_changes_between_members_as_percent_of_their_mean_size": null}, "RPBE against rev-vdW-DF2": {"on_each_member's_sign": {"agree": 0, "disagree": 0, "too_close_to_tell": 10}, "on_each_pair's_order": {"agree": 0, "disagree": 0, "too_close_to_tell": 45}, "mean_difference": 0.0, "mean_absolute_difference_as_percent_of_the_mean_size": null, "mean_absolute_difference_in_changes_between_members_as_percent_of_their_mean_size": null}}}]}